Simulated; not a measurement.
{"formula": "CsWAsO6", "space_group": "Ima2", "property": "orbital make-up of the electronic states", "method": {"name": "r²SCAN, with Löwdin's projections of the states", "program": "our DFT code", "known_error": "In our tests on 61 crystals, our DFT code and VASP agreed within 0.05 eV on a centre and 1 point on a share nine times in ten, but another choice of orbitals often changes a share by 10 to 60% of itself, and typically moves a centre by 0.1 eV, or by 0.3 for an early metal's d and 0.7 for a metal's p."}, "notes": ["Our DFT code projects the states on free atoms' orbitals, made orthogonal by Löwdin's method, and our own script averages over energy, so counts and shares are approximate.", "A shell's centre is the mean energy of the middle 80% of its filled states, over all its element's atoms, and its marks are the means around their 10% and 90% points. Its count includes its share of the bonds, so a formally empty shell has one too.", "What a shell has below the lowest energy that is counted, as in the 2s bands of N, O and F, is left out, so its count can be short.", "Energies are from the valence-band top, and states are counted down to −12 eV, or −17 for Cs 5p and As 4s. A shell may have gaps between its marks, so its centre is a mean and needn't be a level. Weight in a distant band can pull a mark far out, and the centre too.", "The shares of the highest filled and the lowest empty state are means over any states that are degenerate with them. Those within 0.3 eV can differ, since a flatter band nearby can outweigh that state.", "The rest of the states lies in shells that aren't named, such as most elements' outer s, or in no orbital, as between the atoms. Most metals' empty p shells aren't projected on, so their neighbours' counts and shares take in part of that weight.", "The empty d shell of Cs isn't projected on, so the other atoms' shares take in part of that weight.", "These states are calculated without spin–orbit coupling, which would split Cs 5p and W 5d.", "The remaining notes are on the crystal's structure and ground state.", "The gap in r²SCAN is typically 20 to 30% too narrow, by our tests."], "values": {"filled_shells": {"Cs 5p": {"electrons_per_atom": 6.0, "centre_eV": -5.93, "lower_mark_eV": -6.4, "upper_mark_eV": -4.3}, "W 5d": {"electrons_per_atom": 3.1, "centre_eV": -4.57, "lower_mark_eV": -6.9, "upper_mark_eV": -2.1}, "As 4s": {"electrons_per_atom": 0.6, "centre_eV": -9.88, "lower_mark_eV": -10.9, "upper_mark_eV": -6.2}, "As 4p": {"electrons_per_atom": 1.1, "centre_eV": -6.0, "lower_mark_eV": -7.8, "upper_mark_eV": -3.2}, "O 2p": {"electrons_per_atom": 4.9, "centre_eV": -2.71, "lower_mark_eV": -6.4, "upper_mark_eV": -0.6}}, "shares_within_0.3_eV_of_the_valence_band_top_percent": {"O 2p": 97, "W 5d": 1, "the rest": 2}, "shares_within_0.3_eV_of_the_conduction_band_bottom_percent": {"W 5d": 40, "O 2p": 34, "As 4s": 16, "As 4p": 1, "the rest": 9}, "shares_of_the_highest_filled_state_percent": {"O 2p": 98, "the rest": 1}, "shares_of_the_lowest_empty_state_percent": {"O 2p": 38, "W 5d": 30, "As 4s": 21, "the rest": 11}}, "structure": {"cell": {"a": 6.803, "b": 9.901, "c": 7.295}, "sites": [["Cs", "4b", 0.25, 0.132, 0], ["W", "4b", 0.25, 0.7426, 0.2614], ["As", "4a", 0, 0, 0.4897], ["O", "4b", 0.25, 0.064, 0.4894], ["O", "4b", 0.25, 0.6779, 0.4933], ["O", "8c", 0.0543, 0.6262, 0.813], ["O", "8c", 0.0548, 0.6246, 0.169]], "relaxed_in": "r²SCAN", "starting_structure": "a guess, made by putting other elements into another crystal's structure, and relaxing or resizing it with learned potentials"}, "ground_state": {"method": "r²SCAN", "program": "our DFT code", "energy_above_hull_meV_per_atom": 10, "magnetic_order": "none"}, "notes_on_the_results": {"notes": ["The highest energy at which Cs 5p holds most of the states is −5.70 eV, with no empty range between that and the next filled states."]}, "run_times": {"this_property": ["Our DFT code, r²SCAN single point with density of states (18 atoms, 5×5×5 k-mesh, 10×10×10 k-mesh for the density of states): 75 s on 16 vCPUs (Intel Xeon)."]}}